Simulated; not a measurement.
{"formula": "Ba4HfS6", "space_group": "R-3c", "property": "orbital make-up of the electronic states", "method": {"name": "r²SCAN+rVV10, with Löwdin's projections of the states", "program": "our DFT code", "known_error": "In our tests on 61 crystals, our DFT code and VASP agreed within 0.05 eV on a centre and 1 point on a share nine times in ten, but another choice of orbitals often changes a share by 10 to 60% of itself, and typically moves a centre by 0.1 eV, or by 0.3 for an early metal's d and 0.7 for a metal's p."}, "notes": ["Our DFT code projects the states on free atoms' orbitals, made orthogonal by Löwdin's method, and our own script averages over energy, so counts and shares are approximate.", "A shell's centre is the mean energy of the middle 80% of its filled states, over all its element's atoms, and its marks are the means around their 10% and 90% points. Its count includes its share of the bonds, so a formally empty shell has one too.", "Energies are from the valence-band top, and states are counted down to −17 eV. A shell may have gaps between its marks, so its centre is a mean and needn't be a level. Weight in a distant band can pull a mark far out, and the centre too.", "The shares of the highest filled and the lowest empty state are means over any states that are degenerate with them. Those within 0.3 eV can differ, since a flatter band nearby can outweigh that state.", "The rest of the states lies in shells that aren't named, such as most elements' outer s, or in no orbital, as between the atoms. Most metals' empty p shells aren't projected on, so their neighbours' counts and shares take in part of that weight.", "The empty d shell of Ba is projected on for the shares, and not for the counts.", "The d shell of Ba is wide enough to take in part of the neighbours' states, so its weight in the filled states can be too high.", "These states are calculated without spin–orbit coupling, which would split Ba 5p and Hf 5d.", "The remaining notes are on the crystal's structure and ground state.", "The gap in r²SCAN+rVV10 is typically 20 to 30% too narrow, by our tests."], "structure": {"cell": {"a": 11.99, "c": 14.952}, "sites": [["Ba", "6a", 0, 0, 0.25], ["Ba", "18e", 0.3721, 0, 0.25], ["Hf", "6b", 0, 0, 0], ["S", "36f", 0.0264, 0.1868, 0.4003]], "relaxed_in": "r²SCAN+rVV10", "starting_structure": "a guess, made by putting other elements into another crystal's structure, and relaxing or resizing it with learned potentials"}, "values": {"filled_shells": {"Ba 5p": {"electrons_per_atom": 6.0, "centre_eV": -11.89, "lower_mark_eV": -12.7, "upper_mark_eV": -10.6}, "Hf 5d": {"electrons_per_atom": 2.6, "centre_eV": null, "lower_mark_eV": null, "upper_mark_eV": -1.6}, "S 3p": {"electrons_per_atom": 5.2, "centre_eV": -1.5, "lower_mark_eV": -2.8, "upper_mark_eV": -0.4}}, "shares_within_0.3_eV_of_the_valence_band_top_percent": {"S 3p": 92, "Ba 5d": 4, "Hf 5d": 1, "the rest": 3}, "shares_within_0.3_eV_of_the_conduction_band_bottom_percent": {"Hf 5d": 41, "Ba 5d": 40, "S 3p": 9, "the rest": 10}, "shares_of_the_highest_filled_state_percent": {"S 3p": 94, "Ba 5d": 3, "the rest": 2}, "shares_of_the_lowest_empty_state_percent": {"Ba 5d": 41, "Hf 5d": 40, "S 3p": 9, "the rest": 11}}, "ground_state": {"method": "r²SCAN+rVV10", "program": "our DFT code", "energy_above_hull_meV_per_atom": 0, "magnetic_order": "none"}, "notes_on_the_results": {"notes": ["Part of Hf 5d lies far down, among the s bands, which pull its lower mark down to −11.3 eV, and can pull its centre too, which comes out at −3.27 eV, so neither is given as a value.", "The highest energy at which Ba 5p holds most of the states is −11.27 eV, with no empty range between that and the next filled states."]}, "run_times": {"this_property": ["Our DFT code, r²SCAN+rVV10 single point with density of states, 2 runs (22 atoms, 3×3×3 k-mesh, 7×7×7 k-mesh for the density of states): 38 to 41 s each on 16 vCPUs (AMD EPYC).", "Of these, the runs added for the analysis of the shells (methods run: r²SCAN+rVV10) used 10 vCPU-minutes.", "Of these, the runs added for the analysis of the band edges (methods run: r²SCAN+rVV10) used 11 vCPU-minutes.", "A calculation may also rest on runs that weren't added for it."]}}